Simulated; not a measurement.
{"material": "Fm-3m TaN(100) on F-43m InSb(100)", "family": "metals on semiconductors and insulators", "design": {"substrate": "InSb", "film": "TaN Fm-3m", "fit": 1}, "method": "One abrupt interface between two stoichiometric slabs in vacuum, at 0 K, with the film strained to the substrate. Indices are on the axes of each space group's standard setting. Each crystal was relaxed beforehand in r²SCAN+rVV10 in VASP. The learned potential PET-MAD ranked its faces and endings, and with D3 chose the arrangement, and but for magnetic metals and some other magnets set the film's thinning and inner displacements and each slab's far face, which DFT holds as they are. r²SCAN+rVV10 in our DFT code (PAW, 480 eV, dipole correction) relaxed up to 6 Å on each side of the interface, and the same atoms of each slab alone, for up to three pairs of endings. The values are those of the pair with the highest work of separation less the cost of its two cuts, which is the potential's less what the bare slabs gain in DFT. Band edges are those of the unstrained bulk crystals in HSE06, plus any spin–orbit shift from r²SCAN in VASP, lined up by the atoms' potentials in each slab's middle, and followed to the interface along any field there.", "check_against_measurements": {"summary": "The barriers were compared with published measurements on 249 pairs, whatever face was measured and with a pair's two barriers related by its measured gap, and were 0.45 eV off for electrons and 0.53 for holes (root mean square), with the largest misses on wide gaps. Their differences between two substrates under one metal beat predicting none, though for electrons only narrowly without the gaps of over 5 eV, but those between two metals on one substrate didn't: they were 0.44 eV off against 0.38, though 70% of those measured at 0.2 eV or more had the right sign. The works were compared with those of 62 pairs, mostly from liquid drops on ceramics or glass and then raised by 28% (the median by which the solid metals' calculated surface energies exceed their liquids' measured surface tensions), and were 0.76 J/m² too high on average, most of all on nitrides, SiC and diamond, and their differences were worse than predicting none (1.04 against 0.54 J/m²). The dipole is unchecked. Where two metals' barriers were calculated to differ by 0.65 eV or more, the measured difference was typically a third of that, so a ranking of metals is the calculation's, and may not hold in real contacts. The 25 electron barriers that were calculated at 0.6 eV or less, with 1.5 eV or more for holes, were 0.5 eV too low on average. About a fifth of the library was added after this comparison: most of its magnets, ordered alloys and semimetals, every crystal of over 24 atoms, and those with Pr, Nd or a noble gas. Eleven electron barriers with those metals, seven of them Cr's, were then 0.77 eV off, or 0.43 without Cr on BN, which was 2.2 eV too low. Three more were stopped unfinished.", "properties": {"electron barrier": {"bar": "missed, with an error in a change of substrate of 0.63 eV, against a bar of 0.40 and 1.31 for predicting no change", "least_change_taken_as_resolved": "0.65 eV"}, "hole barrier": {"bar": "missed, with an error in a change of substrate of 0.80 eV, against a bar of 0.40 and 1.71 for predicting no change", "least_change_taken_as_resolved": "0.8 eV"}}, "failed": {"a barrier's change between two metals on one substrate": "an error of 0.44 eV, against a bar of 0.40 and 0.38 for predicting no change", "work of separation": "an error in a change of 1.04 J/m², against a bar of 0.45 and 0.54 for predicting no change"}}, "known_limit": "Against measurements of liquid metals on crystals with a gap, this method's works of separation did worse than predicting no change. They are those of ideal, clean faces, and can be many times the measured ones, above all on diamond, SiC and nitrides. Our DFT code often warns that a k-mesh, which is shifted off Γ, lacks the crystal's symmetry. For 107 bulk crystals with that warning, the HSE06 gaps were within 0.1 eV of VASP's. Its effect on the slabs is untested.", "warnings": ["Nothing tests how far the two crystals would react in time, or whether this interface could be grown. Other faces, endings or oxygen contents can give very different values."], "caution": "Some of these results are doubtful; see the notes after them.", "substrate": {"formula": "InSb", "space_group": "F-43m", "lattice_lengths_A": [6.528, 6.528, 6.528], "face": "(100)", "cells_in_the_ending": 2, "outer_planes_before_relaxing": "In, Sb₂ at 1.6 Å", "on_the_relaxed_bare_face": "each element's outermost atom lies at a depth of 0.0 Å for In and 0.1 Å for Sb", "hse06_gap_eV": 0.09, "r2scan_rvv10_gap_without_spin_orbit_coupling_eV": 0.09, "spin_orbit_coupling_included": true, "bare_ionisation_energy_eV": 4.38, "bare_electron_affinity_eV": 4.29}, "film": {"formula": "TaN", "space_group": "Fm-3m", "lattice_lengths_A": [4.389, 4.389, 4.389], "face": "(100)", "cells_in_the_ending": 1, "outer_planes_before_relaxing": "TaN, TaN at 2.2 Å", "on_the_relaxed_bare_face": "each element's outermost atom lies at a depth of 0.0 Å for N and 0.4 Å for Ta", "note": "The lattice lengths are the unstrained crystal's, and the bare levels the strained film's.", "bare_work_function_eV": 3.12}, "fit": "9 cells of TaN(100) on 4 of InSb(100), with [01-1] along [01-1], in 85.2 Å² and 164 atoms; the film is strained by −0.8% and −0.8% in the plane and +0.7% along its normal", "values": {"electron_barrier_eV": -0.08, "hole_barrier_eV": 0.17, "work_of_separation_J_per_m2": 1.11, "shortest_distance_across_A": 2.92, "interface_dipole_eV": -1.09}, "standard_errors": {"electron_barrier_eV": 0.2, "hole_barrier_eV": 0.2, "interface_dipole_eV": 0.2}, "definitions": {"electron_barrier_eV": "The substrate's conduction edge less the Fermi level.", "hole_barrier_eV": "The Fermi level less the substrate's valence edge.", "work_of_separation_J_per_m2": "The energy to part the interface into two relaxed slabs, with the film still strained.", "shortest_distance_across_A": "The shortest distance between an atom of the substrate and one of the film.", "interface_dipole_eV": "How far joining raises the film's levels against the substrate's, from where a common vacuum level puts them.", "standard_errors": "Rough allowances for tied endings, a field in a slab, charge in r²SCAN's bands or a semimetal's gap on the k-mesh. They aren't statistical, and leave out the method's own error."}, "search": ["the learned potential PET-MAD, with D3's dispersion, relaxed 32 placings of 2 pairs of endings, and has a work of separation of 0.95 J/m² for this one", "InSb(100) is made neutral by a partly filled outer plane, and ends, before relaxing and in 2 cells of its face, in In, Sb₂ at 1.6 Å", "TaN ends, before relaxing and in one cell of its face, in TaN, TaN at 2.2 Å"], "other_endings": ["in the same DFT with InSb ending in Sb, In₂ at 1.6 Å, which ranks 0.22 J/m² behind: electron barrier −0.14 eV, hole barrier 0.23 eV, dipole −1.10 eV and work of separation 1.18 J/m², with a bare ionisation energy of 4.45 eV for InSb and N–In nearest across (its joined cell's furthest atom, of In, moved 2.66 Å; less sure, for a field in a slab, a negative barrier, a rearranged joined cell and a rearranged bare slab)"], "bonding": "shortest distance across 2.92 Å (Ta–Sb, the film's atom first); contacts within 1.17 times their covalent radii and 0.7 Å of both atoms' shortest: Ta–Sb 7.0 per nm² at 2.92–3.58 Å, Ta–In 4.7 per nm² at 2.97–3.44 Å", "structure": {"cell_A": [[0.0, 9.231, 0.0], [-9.231, 0.0, 0.0], [0.0, 0.0, 48.0]], "symbols": "In Sb Sb In In Sb Sb In In Sb Sb In In Sb Sb In In Sb Sb In In Sb Sb In In Sb Sb In In Sb Sb In In Sb Sb In In Sb Sb In In Sb Sb In In Sb Sb In In Sb Sb In In Sb Sb In Ta N Ta N Ta N Ta N Ta N Ta N Ta N Ta N Ta N Ta N Ta N Ta N Ta N Ta N Ta N Ta N Ta N Ta N Ta N Ta N Ta N Ta N Ta N Ta N Ta N Ta N Ta N Ta N Ta N Ta N Ta N Ta N Ta N Ta N Ta N Ta N Ta N Ta N Ta N Ta N Ta N Ta N Ta N Ta N Ta N Ta N Ta N Ta N Ta N Ta N Ta N Ta N Ta N Ta N", "substrate_atoms": 56, "positions_from_the_learned_potential_A": [[-2.29, 6.9, 7.13], [-0.36, 2.31, 7.11], [-8.83, 6.92, 7.11], [-9.23, 9.23, 8.8], [-9.23, 4.61, 8.8], [-6.92, 4.6, 10.46], [-2.3, 4.63, 10.46], [-2.31, 6.92, 12.07], [-2.31, 2.31, 12.07], [-9.23, 2.31, 13.71], [-9.23, 6.92, 13.71], [-0.0, 0.0, 15.34], [0.0, 4.62, 15.34], [-6.92, 4.62, 16.97], [-2.31, 4.62, 16.97], [-6.92, 2.31, 18.6], [-2.31, 2.31, 18.6], [-0.0, 2.31, 20.23], [0.0, 6.92, 20.23], [-0.0, 0.0, 21.87], [0.0, 4.62, 21.87], [-6.96, 4.66, 23.44], [-2.29, 4.72, 23.58], [-6.94, 2.24, 24.85], [-6.92, 6.86, 25.29], [-9.12, 2.13, 26.64], [-9.03, 8.35, 26.67], [-0.02, 5.17, 26.63], [-6.9, 2.29, 7.13], [-4.98, 6.92, 7.11], [-4.21, 2.31, 7.11], [-4.61, 4.61, 8.8], [-4.61, 9.23, 8.8], [-2.3, 9.22, 10.46], [-6.92, 0.01, 10.46], [-6.92, 2.31, 12.07], [-6.92, 6.92, 12.07], [-4.62, 6.92, 13.71], [-4.62, 2.31, 13.71], [-4.62, 4.62, 15.34], [-4.62, 0.0, 15.34], [-2.31, 0.0, 16.97], [-6.92, 0.0, 16.97], [-2.31, 6.92, 18.6], [-6.92, 6.92, 18.6], [-4.62, 6.92, 20.23], [-4.62, 2.31, 20.23], [-4.62, 4.62, 21.87], [-4.62, 0.0, 21.87], [-2.32, 9.15, 23.52], [-6.88, 9.07, 23.43], [-2.34, 6.98, 25.51], [-2.33, 2.29, 25.09], [-4.85, 5.31, 26.7], [-4.79, 2.33, 26.65], [-4.67, 8.51, 26.72], [-3.96, 0.71, 40.52], [-5.5, 8.41, 40.89], [-5.47, 8.42, 38.59], [-3.93, 0.73, 38.33], [-3.97, 0.72, 36.1], [-5.52, 8.41, 36.34], [-5.44, 8.36, 34.12], [-3.92, 0.71, 33.83], [-3.93, 0.71, 31.62], [-5.43, 8.36, 31.86], [-5.51, 8.41, 29.6], [-3.89, 0.69, 29.42], [-3.96, 3.79, 40.52], [-5.5, 2.25, 40.89], [-5.47, 2.27, 38.59], [-3.93, 3.81, 38.33], [-3.97, 3.8, 36.1], [-5.52, 2.26, 36.34], [-5.47, 2.24, 34.12], [-4.03, 3.87, 33.83], [-4.02, 3.86, 31.63], [-5.47, 2.24, 31.86], [-5.42, 2.25, 29.53], [-3.87, 3.78, 29.44], [-3.96, 6.86, 40.52], [-5.5, 5.33, 40.89], [-5.47, 5.35, 38.59], [-3.93, 6.89, 38.33], [-3.97, 6.87, 36.1], [-5.52, 5.33, 36.34], [-5.55, 5.4, 34.12], [-3.88, 6.81, 33.83], [-3.92, 6.8, 31.63], [-5.57, 5.4, 31.88], [-5.44, 5.36, 29.5], [-3.9, 6.89, 29.42], [-0.88, 0.71, 40.52], [-2.42, 8.41, 40.89], [-2.39, 8.42, 38.59], [-0.85, 0.73, 38.33], [-0.89, 0.72, 36.1], [-2.44, 8.41, 36.34], [-2.39, 8.4, 34.12], [-0.94, 0.79, 33.83], [-0.91, 0.78, 31.63], [-2.39, 8.39, 31.88], [-2.39, 8.38, 29.67], [-0.87, 0.68, 29.43], [-0.88, 3.79, 40.52], [-2.42, 2.25, 40.89], [-2.39, 2.27, 38.59], [-0.85, 3.81, 38.33], [-0.89, 3.8, 36.1], [-2.44, 2.26, 36.34], [-2.46, 2.33, 34.12], [-0.79, 3.74, 33.83], [-0.81, 3.73, 31.62], [-2.49, 2.34, 31.89], [-2.37, 2.23, 29.67], [-0.88, 3.79, 29.4], [-0.88, 6.86, 40.52], [-2.42, 5.33, 40.89], [-2.39, 5.35, 38.59], [-0.85, 6.89, 38.33], [-0.89, 6.87, 36.1], [-2.44, 5.33, 36.34], [-2.35, 5.27, 34.12], [-0.84, 6.85, 33.83], [-0.82, 6.87, 31.62], [-2.34, 5.28, 31.87], [-2.38, 5.32, 29.67], [-0.87, 6.82, 29.4], [-7.03, 0.71, 40.52], [-8.57, 8.41, 40.89], [-8.55, 8.42, 38.59], [-7.01, 0.73, 38.33], [-7.05, 0.72, 36.1], [-8.59, 8.41, 36.34], [-8.61, 8.48, 34.11], [-6.95, 0.66, 33.81], [-6.98, 0.68, 31.57], [-8.61, 8.49, 31.87], [-8.57, 8.35, 29.51], [-7.01, 0.71, 29.33], [-7.03, 3.79, 40.52], [-8.57, 2.25, 40.89], [-8.55, 2.27, 38.59], [-7.01, 3.81, 38.33], [-7.05, 3.8, 36.1], [-8.59, 2.26, 36.34], [-8.5, 2.2, 34.12], [-7.0, 3.77, 33.81], [-7.0, 3.78, 31.57], [-8.49, 2.21, 31.86], [-8.56, 2.24, 29.52], [-6.99, 3.78, 29.33], [-7.03, 6.86, 40.52], [-8.57, 5.33, 40.89], [-8.55, 5.35, 38.59], [-7.01, 6.89, 38.33], [-7.05, 6.87, 36.1], [-8.59, 5.33, 36.34], [-8.53, 5.32, 34.12], [-7.09, 6.95, 33.81], [-7.07, 6.92, 31.58], [-8.54, 5.31, 31.86], [-8.51, 5.31, 29.6], [-7.0, 6.85, 29.32]], "relaxed_positions_A": [[-2.29, 6.9, 7.13], [-0.36, 2.31, 7.11], [-8.83, 6.92, 7.11], [-9.23, 9.23, 8.8], [-9.23, 4.61, 8.8], [-6.92, 4.6, 10.46], [-2.3, 4.63, 10.46], [-2.31, 6.92, 12.07], [-2.31, 2.31, 12.07], [-9.23, 2.31, 13.71], [-9.23, 6.92, 13.71], [0.0, 0.0, 15.34], [0.0, 4.62, 15.34], [-6.92, 4.62, 16.97], [-2.31, 4.62, 16.97], [-6.92, 2.31, 18.6], [-2.31, 2.31, 18.6], [0.0, 2.31, 20.23], [0.0, 6.92, 20.23], [0.0, 0.0, 21.87], [0.0, 4.62, 21.87], [-6.93, 4.63, 23.59], [-2.28, 4.64, 23.66], [-6.92, 2.2, 25.07], [-6.78, 7.0, 25.22], [-9.2, 1.46, 26.67], [-9.18, 7.69, 26.65], [-0.99, 4.59, 26.84], [-6.9, 2.29, 7.13], [-4.98, 6.92, 7.11], [-4.21, 2.31, 7.11], [-4.61, 4.61, 8.8], [-4.61, 9.23, 8.8], [-2.3, 9.22, 10.46], [-6.92, 0.01, 10.46], [-6.92, 2.31, 12.07], [-6.92, 6.92, 12.07], [-4.62, 6.92, 13.71], [-4.62, 2.31, 13.71], [-4.62, 4.62, 15.34], [-4.62, 0.0, 15.34], [-2.31, 0.0, 16.97], [-6.92, 0.0, 16.97], [-2.31, 6.92, 18.6], [-6.92, 6.92, 18.6], [-4.62, 6.92, 20.23], [-4.62, 2.31, 20.23], [-4.62, 4.62, 21.87], [-4.62, 0.0, 21.87], [-2.31, 9.13, 23.39], [-6.92, 9.17, 23.4], [-2.52, 7.1, 25.35], [-2.38, 2.09, 25.12], [-4.2, 4.58, 27.18], [-4.72, 1.73, 26.88], [-4.73, 7.67, 27.02], [-4.6, -0.25, 40.69], [-6.13, 7.45, 41.06], [-6.11, 7.46, 38.76], [-4.57, -0.23, 38.5], [-4.61, -0.24, 36.27], [-6.15, 7.45, 36.5], [-5.91, 7.71, 34.3], [-4.35, 0.01, 34.07], [-4.42, -0.08, 31.88], [-5.91, 7.62, 32.0], [-5.97, 7.72, 29.72], [-4.36, 0.02, 29.81], [-4.6, 2.83, 40.69], [-6.13, 1.29, 41.06], [-6.11, 1.31, 38.76], [-4.57, 2.85, 38.5], [-4.61, 2.84, 36.27], [-6.15, 1.3, 36.5], [-5.92, 1.56, 34.3], [-4.36, 3.1, 34.1], [-4.42, 2.98, 31.91], [-5.93, 1.47, 32.02], [-5.96, 1.56, 29.75], [-4.36, 3.05, 29.87], [-4.6, 5.91, 40.69], [-6.13, 4.37, 41.06], [-6.11, 4.39, 38.76], [-4.57, 5.93, 38.5], [-4.61, 5.92, 36.27], [-6.15, 4.37, 36.5], [-5.92, 4.65, 34.3], [-4.35, 6.17, 34.08], [-4.41, 6.04, 31.89], [-5.94, 4.56, 32.01], [-5.93, 4.65, 29.75], [-4.36, 6.19, 29.84], [-1.52, -0.25, 40.69], [-3.06, 7.45, 41.06], [-3.03, 7.46, 38.76], [-1.49, -0.23, 38.5], [-1.53, -0.24, 36.27], [-3.08, 7.45, 36.5], [-2.78, 7.7, 34.31], [-1.26, 0.0, 33.96], [-1.33, -0.01, 31.7], [-2.89, 7.66, 32.02], [-2.76, 7.7, 29.8], [-1.26, -0.03, 29.42], [-1.52, 2.83, 40.69], [-3.06, 1.29, 41.06], [-3.03, 1.31, 38.76], [-1.49, 2.85, 38.5], [-1.53, 2.84, 36.27], [-3.08, 1.3, 36.5], [-2.78, 1.54, 34.32], [-1.26, 3.08, 33.97], [-1.37, 3.06, 31.72], [-2.89, 1.48, 32.06], [-2.73, 1.53, 29.85], [-1.24, 3.07, 29.47], [-1.52, 5.91, 40.69], [-3.06, 4.37, 41.06], [-3.03, 4.39, 38.76], [-1.49, 5.93, 38.5], [-1.53, 5.92, 36.27], [-3.08, 4.37, 36.5], [-2.78, 4.63, 34.31], [-1.26, 6.15, 33.96], [-1.35, 6.16, 31.7], [-2.88, 4.57, 32.05], [-2.77, 4.62, 29.79], [-1.26, 6.12, 29.43], [-7.67, -0.25, 40.69], [-9.21, 7.45, 41.06], [-9.18, 7.46, 38.76], [-7.64, -0.23, 38.5], [-7.69, -0.24, 36.27], [-9.23, 7.45, 36.5], [-8.96, 7.7, 34.28], [-7.44, 0.0, 33.93], [-7.47, -0.04, 31.65], [-9.01, 7.68, 31.96], [-8.97, 7.63, 29.56], [-7.45, -0.02, 29.34], [-7.67, 2.83, 40.69], [-9.21, 1.29, 41.06], [-9.18, 1.31, 38.76], [-7.64, 2.85, 38.5], [-7.69, 2.84, 36.27], [-9.23, 1.3, 36.5], [-8.95, 1.54, 34.28], [-7.44, 3.09, 33.94], [-7.45, 3.02, 31.67], [-9.01, 1.53, 31.95], [-8.97, 1.49, 29.59], [-7.44, 3.08, 29.37], [-7.67, 5.91, 40.69], [-9.21, 4.37, 41.06], [-9.18, 4.39, 38.76], [-7.64, 5.93, 38.5], [-7.69, 5.92, 36.27], [-9.23, 4.37, 36.5], [-8.95, 4.62, 34.29], [-7.45, 6.17, 33.93], [-7.47, 6.14, 31.66], [-9.02, 4.59, 31.88], [-8.9, 4.59, 29.69], [-7.43, 6.14, 29.32]], "largest_force_eV_per_A": 0.074}, "notes_on_the_results": {"warnings": ["InSb's bare levels, and so the dipole, are those of its partly filled plane, and may be far from a real surface's. So may the line-up, where the crystals hardly bond.", "r²SCAN inverts InSb's bands, at least with spin–orbit coupling, so its shifts are those of its p and s levels at Γ, which were told apart once beforehand. Its edges are less sure for that.", "The Fermi level has reached r²SCAN's own conduction band, whose carriers hold it back, so the barriers are less sure. The edges are read just behind the relaxed atoms.", "A negative barrier's size isn't reliable, since the edges were corrected after the charge had settled, and the k-mesh misses the band's extremum. It means that there is little or no barrier, and that the other is about the gap.", "The joined cell has rearranged, moving an atom of Sb in InSb by 2.4 Å, and another search could end elsewhere.", "Alone, the slab of InSb has rearranged, moving an atom of In by 1.4 Å. Its bare levels are that slab's, and the work is measured against it."]}, "run_times": ["structure search with the learned potential PET-MAD and D3 (164 atoms): 225 s on 16 vCPUs (Intel Xeon).", "r²SCAN+rVV10 potentials and edges of a bulk crystal in our DFT code (2 atoms): 5 s on 16 vCPUs (AMD EPYC).", "HSE06 band edges of a bulk crystal in our DFT code (2 atoms): 6 s on 16 vCPUs (AMD EPYC).", "r²SCAN+rVV10 relaxation of a slab in our DFT code, 8 runs (56 to 164 atoms): 64 to 1,666 s each on 16 vCPUs (AMD EPYC, Intel Xeon).", "r²SCAN+rVV10 single point of a slab in our DFT code, 2 runs (164 atoms): 224 to 345 s each on 60 vCPUs (AMD EPYC, Intel Xeon).", "r²SCAN+rVV10 single point of a slab in our DFT code, 3 runs (56 to 108 atoms): 68 to 176 s each on 16 vCPUs (AMD EPYC, Intel Xeon)."]}